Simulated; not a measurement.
{"series": "Ordered monolayers: R–PO(OH)₂ → RPO₃* + H₂; bare Ru(0001); 4.54 molecules per nm²", "what_changes": "the tail", "about": "These values are gathered from the members' own records, and the series may have further members that aren't given here. A pair of members is compared in the methods that have both. The methods disagree on it if two put it in opposite orders, each by more than any stated margin, and it's otherwise too close to tell if one is within that margin. Signs are counted likewise. A percentage is null where the mean size is within the margin. Agreement between methods doesn't show that they're right.", "quantities": [{"quantity": "the energy of the equation, per molecule, in eV", "methods_and_checks": ["Plane-wave PAW DFT in VASP 6.6.1, at 0 K with no vibrations. rev-vdW-DF2 relaxed the structures, and r²SCAN+rVV10, optB88-vdW and BEEF-vdW are single points on those. These calculations missed our marks against measured monolayers, as their changes of work function are off by 69 to 87%, mostly too negative, and their energies are unchecked. A second, harder search of 55 random layers found a packing over 0.1 eV lower for 3 of them, by up to 0.3 eV (16%). It moved their changes of work function, which depend strongly on the packing, by about 0.14 eV (12%) on average, and by up to 1.6 eV."], "members": [{"member": "R = butyl", "rev-vdW-DF2": -2.2, "r²SCAN+rVV10": -2.42, "optB88-vdW": -2.4, "BEEF-vdW": -1.56}, {"member": "R = phenyl", "rev-vdW-DF2": -2.27, "r²SCAN+rVV10": -2.52, "optB88-vdW": -2.48, "BEEF-vdW": -1.56}, {"member": "R = octyl", "rev-vdW-DF2": -2.52, "r²SCAN+rVV10": -2.75, "optB88-vdW": -2.86, "BEEF-vdW": -1.79}, {"member": "R = dodecyl", "rev-vdW-DF2": -2.89, "r²SCAN+rVV10": -3.12, "optB88-vdW": -3.37, "BEEF-vdW": -2.14}, {"member": "R = octadecyl", "rev-vdW-DF2": -3.42, "r²SCAN+rVV10": -3.69, "optB88-vdW": -4.13, "BEEF-vdW": -2.36}], "agreement": {"margin": 0.1, "all methods": {"on_each_member's_sign": {"agree": 5, "disagree": 0}, "on_each_pair's_order": {"agree": 9, "disagree": 0, "too_close_to_tell": 1}}, "r²SCAN+rVV10 against rev-vdW-DF2": {"on_each_member's_sign": {"agree": 5, "disagree": 0}, "on_each_pair's_order": {"agree": 9, "disagree": 0, "too_close_to_tell": 1}, "mean_difference": -0.24, "mean_absolute_difference_as_percent_of_the_mean_size": 9.0, "mean_absolute_difference_in_changes_between_members_as_percent_of_their_mean_size": 3.9}, "optB88-vdW against rev-vdW-DF2": {"on_each_member's_sign": {"agree": 5, "disagree": 0}, "on_each_pair's_order": {"agree": 9, "disagree": 0, "too_close_to_tell": 1}, "mean_difference": -0.388, "mean_absolute_difference_as_percent_of_the_mean_size": 14.6, "mean_absolute_difference_in_changes_between_members_as_percent_of_their_mean_size": 42.2}, "BEEF-vdW against rev-vdW-DF2": {"on_each_member's_sign": {"agree": 5, "disagree": 0}, "on_each_pair's_order": {"agree": 9, "disagree": 0, "too_close_to_tell": 1}, "mean_difference": 0.778, "mean_absolute_difference_as_percent_of_the_mean_size": 29.2, "mean_absolute_difference_in_changes_between_members_as_percent_of_their_mean_size": 28.8}}}, {"quantity": "the change of work function, in eV", "methods_and_checks": ["Plane-wave PAW DFT in VASP 6.6.1, at 0 K with no vibrations. rev-vdW-DF2 relaxed the structures, and r²SCAN+rVV10, optB88-vdW and BEEF-vdW are single points on those. These calculations missed our marks against measured monolayers, as their changes of work function are off by 69 to 87%, mostly too negative, and their energies are unchecked. A second, harder search of 55 random layers found a packing over 0.1 eV lower for 3 of them, by up to 0.3 eV (16%). It moved their changes of work function, which depend strongly on the packing, by about 0.14 eV (12%) on average, and by up to 1.6 eV."], "members": [{"member": "R = butyl", "rev-vdW-DF2": -1.24, "r²SCAN+rVV10": -1.1, "optB88-vdW": -1.16, "BEEF-vdW": -0.98}, {"member": "R = phenyl", "rev-vdW-DF2": -1.37, "r²SCAN+rVV10": -1.24, "optB88-vdW": -1.29, "BEEF-vdW": -1.13}, {"member": "R = octyl", "rev-vdW-DF2": -1.22, "r²SCAN+rVV10": -1.08, "optB88-vdW": -1.14, "BEEF-vdW": -0.96}, {"member": "R = dodecyl", "rev-vdW-DF2": -1.24, "r²SCAN+rVV10": -1.1, "optB88-vdW": -1.16, "BEEF-vdW": -0.98}, {"member": "R = octadecyl", "rev-vdW-DF2": -1.23, "r²SCAN+rVV10": -1.08, "optB88-vdW": -1.15, "BEEF-vdW": -0.97}], "agreement": {"margin": 0.3, "all methods": {"on_each_member's_sign": {"agree": 5, "disagree": 0}, "on_each_pair's_order": {"agree": 0, "disagree": 0, "too_close_to_tell": 10}}, "r²SCAN+rVV10 against rev-vdW-DF2": {"on_each_member's_sign": {"agree": 5, "disagree": 0}, "on_each_pair's_order": {"agree": 0, "disagree": 0, "too_close_to_tell": 10}, "mean_difference": 0.14, "mean_absolute_difference_as_percent_of_the_mean_size": 11.1, "mean_absolute_difference_in_changes_between_members_as_percent_of_their_mean_size": null}, "optB88-vdW against rev-vdW-DF2": {"on_each_member's_sign": {"agree": 5, "disagree": 0}, "on_each_pair's_order": {"agree": 0, "disagree": 0, "too_close_to_tell": 10}, "mean_difference": 0.08, "mean_absolute_difference_as_percent_of_the_mean_size": 6.3, "mean_absolute_difference_in_changes_between_members_as_percent_of_their_mean_size": null}, "BEEF-vdW against rev-vdW-DF2": {"on_each_member's_sign": {"agree": 5, "disagree": 0}, "on_each_pair's_order": {"agree": 0, "disagree": 0, "too_close_to_tell": 10}, "mean_difference": 0.256, "mean_absolute_difference_as_percent_of_the_mean_size": 20.3, "mean_absolute_difference_in_changes_between_members_as_percent_of_their_mean_size": null}}}]}